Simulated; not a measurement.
{"film": "amorphous Ga–Zn oxide (Ga:Zn = 1:2)", "defect": "one H in an oxygen vacancy", "series": "Single H atoms in oxygen vacancies in amorphous Ga–Zn oxide (Ga:Zn = 1:2), from site to site", "method": "Plane-wave PAW DFT in our DFT code, at the one k-point (¼, ¼, ¼) and at the film's own fixed lattice. r²SCAN found the structures, with the middle of a smooth cutoff at 330 eV in the searches and then at 540 eV. HSE06, DD-PBE0 and HISS are single points at those structures, at 510 eV. DD-PBE0 has 1/ε∞ = 0.302 of exact exchange, by the film's calculated ε∞, and HISS is a double range-separated hybrid. An even number of electrons was relaxed without spin, and then tested for a lower magnetic state in r²SCAN, but in the hybrids only at saddles with a narrow gap. \"HSE06, relaxed\" is no single point, but has each structure converged again in HSE06. At each charge DFT relaxed starting structures about the site, and for a full shell that stayed there a learned potential proposed more. The lowest form at the site was taken, which needn't be the lowest in the cell. Where hops were searched, it then settled, step by step, into any lower minimum that it reaches with its electrons kept, either over less than 0.2 eV or, if that minimum is no hop away, by a way no higher than its lowest hop. Values are for the settled form unless they say otherwise. Only forms with the H on metal were searched, and a hydroxyl beside trapped electrons may lie lower. Further electrons count as the defect's if a metal within 4.2 Å of the H has a good share of them, so their trap may be a new bond beside it. Some starts at −1 moved metals or an O by 1 to 3 Å to make room for one, and how fast such a form arises is unknown. The learned potential followed up only the first round of those starts, and only where that gave a new or lower form. A hop moves an O or H by over 1.5 Å to another site, or changes what an H is bonded to. It keeps any trapped electrons at every minimum and saddle on its way, and in r²SCAN has a barrier back of at least 0.15 eV. Its barrier is r²SCAN's highest saddle over the start, with no zero-point energy or correction for images. Where it has several, those within 0.1 eV of that one were tested too, and some lower ones, as where its prefactor is large. Its rate adds the waiting time over any of them that lengthens the wait by a quarter or more in some method. An untested one may still be the slowest. A rate is along that one way, and counts no time in any minimum but the start. A hop's end may fall further. A single hop may be undone, so these aren't the activation energies of diffusion. Climbing-image nudged elastic bands (NEBs) ran towards the likeliest neighbouring minima. A saddle was sought at each hump, and any that converged was relaxed down both sides, until saddles, or NEBs with no hump, joined the two ends, or a few rounds had run. The lowest hops found are given, with each sort of end in turn. Rates are from harmonic transition-state theory with quantum modes and no thermal expansion, times Skodje and Truhlar's tunnelling factor for a parabolic barrier. A prefactor is one saddle's rate divided by exp(−barrier/kT), so it includes the zero-point energy, which the barrier leaves out. Every method's rate has r²SCAN's prefactor, in which any other mode within 15 cm⁻¹ of zero counts as 15. The modes are the whole cell's, at the lower cutoff. Structures and charges are r²SCAN's. In, Ga and Zn count as bonded to O within 2.65, 2.35 and 2.5 Å, and to H within 2.45, 2.2 and 2.25. A bond to O is broken or made if it passes that by 0.15 Å on both sides. Coordinates are in Å from the O, the vacant site, the H or the middle of two H.", "film's_making": "The film is modelled by 7 cubic, periodic and stoichiometric cells of 156 atoms, with no surface and no hydrogen of their own. A learned potential cooled each from a melt, at 30 K/ps from 1,900 to 700 K, at no pressure. Most compositions were cooled more slowly, but those like this one then tend to crystallise. 1 more of this film's cells was dropped for beginning to crystallise. r²SCAN relaxed the cells to zero pressure, though a cube keeps a shear stress of about 1 GPa, and aged them: it put a vacancy (neutral, and +2) or a proton at each O, or a hydride beside each metal atom, relaxed, undid that and relaxed again, and kept any form that was over 0.04 eV lower with no O–O or metal–metal bond. A wider search can still find lower ones. A sputtered or ALD film isn't made so, and its structure may differ.", "known_errors": "At 34 sites r²SCAN's search was repeated with twice the effort and another seed. Of their 50 lowest barriers, 37 stayed within 0.05 eV. The rest moved by a median of 24%, and three several-fold, mostly as the defect began in another form. At the full cutoff and with opposite finite differences, 12 hops' r²SCAN prefactors moved by 0.08 of a decade (root mean square; 20%), but the harmonic approximation itself wasn't tested. Converged again in cells eight times as large, in r²SCAN at the lower cutoff, 61 barriers moved by 0.10 eV (root mean square; 12% of their mean), and most where the defect rearranges the film widely. Nine more had saddles whose filled level lay over r²SCAN's conduction edge or within 0.3 eV of it, and at least four of those ionised. Even with their electrons kept at the defect, the nine fell by 25% on average (17% in HSE06 at those structures), and two by over 75%. At the same structures, 31 r²SCAN barriers differed in VASP by 0.05 eV (root mean square; 6%). Against the RPA at the same structures, 36 barriers of defects with H were on average 12% lower in r²SCAN, and 7 to 8% in HSE06 and DD-PBE0, while HISS's scattered by 12%. For 24 of bare vacancies, the root mean square difference was 5% in HSE06 and DD-PBE0, 10% in r²SCAN and 14% in HISS.", "lab_check": "We found no measured barrier or rate that is known to be this defect's, so these values are unchecked. Models of films' anneals and transistors' drift that were built on like calculations have missed their tests against measurements.", "cell": {"atoms": "Ga24 Zn48 O84", "side_Å": 12.62, "film's_density_g/cm³": 5.14}, "site": "cell 7, site 140 (GaZn2), an O that was chosen at random, apart from its cell's others", "charges": [{"charge": "+1", "start": {"vacant_O_site_in_the_perfect_film": {"its_metals_(and_how_many_O_each_has)": "Ga at 1.82 Å (4 O), Zn at 1.89 Å (4 O), Zn at 1.93 Å (4 O)", "Bader_charge_e": -1.29, "electron's_potential_energy_over_the_mean_at_O_eV": 0.2}, "hydrogen_is": "H on metal", "hydrogen": [{"nearest_O_Å": 2.794, "its_metals": "Ga at 1.68 Å (3 O), Zn at 1.75 Å (3 O)", "Bader_charge_e": -0.44}]}, "search": "36 relaxations at neighbouring places, 24 NEBs and 31 saddles", "hops": [{"hop": "from H on metal to a hydroxyl", "saddles_on_the_way": 2, "H_moves_Å": [2.43], "film's_change": {"furthest_move": "Zn by 0.86 Å", "move_over_0.5_Å": "5 Zn and 1 O", "bonds_broken": "1 Ga–O and 2 Zn–O", "bonds_made": "4 Zn–O"}, "saddle": {"its_unstable_mode_moves_most": "H", "hydrogen": [{"nearest_O_Å": 1.537, "its_metals": "Zn at 1.82 Å (3 O), Zn at 2.04 Å (3 O)", "Bader_charge_e": -0.1}], "atoms_within_3.5_Å_of_the_moving_H_xyz": "H 0.00 0.00 0.00; O 0.81 1.11 0.69; Zn -0.05 -1.77 0.43; Zn 0.36 -0.53 -1.94; Ga -2.21 0.01 -0.07; Zn -0.66 1.48 1.94; O 1.41 1.08 -2.03; O 1.63 -1.58 1.51; Ga 1.32 2.32 -0.64; Zn 2.47 0.12 1.32; O -2.37 0.38 1.68; O -2.26 1.51 -1.14; O -0.84 -2.40 2.13; O 1.40 -2.19 -2.13; Zn 0.45 -1.34 3.13; O -0.08 0.48 3.46", "imaginary_wavenumber_cm⁻¹": 1153}, "end": {"hydrogen_is": "a hydroxyl", "hydrogen": [{"nearest_O_Å": 0.977, "next_O_Å": 2.42, "between_those_O_Å": 2.9, "nearest_O's_metals": "Ga at 1.93 Å (4 O), Zn at 2.09 Å (4 O), Zn at 2.17 Å (4 O)", "Bader_charge_e": 0.54}]}, "end_over_the_start_eV": {"r²SCAN": -0.01, "HSE06": -0.05, "DD-PBE0": -0.01, "HISS": 0.11, "HSE06, relaxed": -0.05}, "barrier_eV": {"r²SCAN": 1.15, "HSE06": 1.23, "DD-PBE0": 1.32, "HISS": 1.5, "HSE06, relaxed": 1.23}, "barrier's_range_across_methods": {"eV": 0.35, "percent_of_their_mean": 27}, "zero-point_change_eV": -0.11, "rates": {"100 °C": {"prefactor_THz": 1300.0, "log10_of_the_rate_per_second": {"r²SCAN": -0.5, "HSE06": -1.5, "DD-PBE0": -2.7, "HISS": -5.2, "HSE06, relaxed": -1.5}, "range_in_decades": 4.7, "H's_rate_over_D's": 3.3}, "250 °C": {"prefactor_THz": 450.0, "log10_of_the_rate_per_second": {"r²SCAN": 3.5, "HSE06": 2.8, "DD-PBE0": 2.0, "HISS": 0.2, "HSE06, relaxed": 2.8}, "range_in_decades": 3.4, "H's_rate_over_D's": 2.1}, "400 °C": {"prefactor_THz": 290.0, "log10_of_the_rate_per_second": {"r²SCAN": 5.8, "HSE06": 5.2, "DD-PBE0": 4.6, "HISS": 3.2, "HSE06, relaxed": 5.2}, "range_in_decades": 2.6, "H's_rate_over_D's": 1.8}}}, {"hop": "from H on metal to a hydroxyl", "saddles_on_the_way": 3, "H_moves_Å": [2.33], "film's_change": {"furthest_move": "O by 1.25 Å", "move_over_0.5_Å": "4 O, 5 Zn and 1 Ga", "bonds_broken": "1 Ga–O and 2 Zn–O", "bonds_made": "1 Ga–O and 4 Zn–O"}, "saddle": {"its_unstable_mode_moves_most": "H", "hydrogen": [{"nearest_O_Å": 1.564, "its_metals": "Zn at 1.75 Å (3 O), Ga at 1.77 Å (3 O)", "Bader_charge_e": -0.13}], "atoms_within_3.5_Å_of_the_moving_H_xyz": "H 0.00 0.00 0.00; O 0.23 -0.88 1.27; Zn 1.45 -0.43 -0.88; Ga -1.00 1.28 -0.71; O -1.28 1.87 1.00; Zn 1.58 0.12 2.21; Zn 0.12 -2.69 0.42; O 2.76 -0.13 0.58; O -2.74 0.60 -0.95; O 1.57 -2.40 -0.87; Zn -1.18 -1.18 2.62; Zn 0.48 2.89 1.17; O -2.69 -1.09 1.46; O -1.52 -1.16 -2.86; O 1.03 1.89 2.73", "imaginary_wavenumber_cm⁻¹": 1032}, "end": {"hydrogen_is": "a hydroxyl", "hydrogen": [{"nearest_O_Å": 0.99, "next_O_Å": 1.77, "between_those_O_Å": 2.73, "nearest_O's_metals": "Zn at 2.00 Å (4 O), Zn at 2.00 Å (3 O), Zn at 2.05 Å (5 O)", "Bader_charge_e": 0.61}]}, "end_over_the_start_eV": {"r²SCAN": -1.06, "HSE06": -1.1, "DD-PBE0": -1.06, "HISS": -0.99, "HSE06, relaxed": -1.1}, "barrier_eV": {"r²SCAN": 1.2, "HSE06": 1.33, "DD-PBE0": 1.43, "HISS": 1.65, "HSE06, relaxed": 1.34}, "barrier's_range_across_methods": {"eV": 0.45, "percent_of_their_mean": 32}, "zero-point_change_eV": -0.13, "rates": {"100 °C": {"prefactor_THz": 7600.0, "log10_of_the_rate_per_second": {"r²SCAN": -0.3, "HSE06": -2.1, "DD-PBE0": -3.4, "HISS": -6.4, "HSE06, relaxed": -2.2}, "range_in_decades": 6.1, "H's_rate_over_D's": 2.4}, "250 °C": {"prefactor_THz": 2900.0, "log10_of_the_rate_per_second": {"r²SCAN": 3.9, "HSE06": 2.6, "DD-PBE0": 1.7, "HISS": -0.4, "HSE06, relaxed": 2.6}, "range_in_decades": 4.3, "H's_rate_over_D's": 1.8}, "400 °C": {"prefactor_THz": 2000.0, "log10_of_the_rate_per_second": {"r²SCAN": 6.3, "HSE06": 5.3, "DD-PBE0": 4.6, "HISS": 3.0, "HSE06, relaxed": 5.3}, "range_in_decades": 3.4, "H's_rate_over_D's": 1.6}}, "notes": ["Its prefactor is unusually large, as the modes are much softer at the saddle. The harmonic rate may be too high, or another of its saddles may limit it."]}, {"hop": "from H on metal to a hydroxyl", "saddles_on_the_way": 1, "H_moves_Å": [2.07], "film's_change": {"furthest_move": "Zn by 0.89 Å", "move_over_0.5_Å": "2 Zn", "bonds_broken": "1 Zn–O"}, "saddle": {"its_unstable_mode_moves_most": "H", "hydrogen": [{"nearest_O_Å": 1.381, "next_O_Å": 2.57, "between_those_O_Å": 2.82, "nearest_O's_metals": "Ga at 1.90 Å (4 O), Ga at 1.94 Å (4 O), Zn at 2.00 Å (4 O)", "its_metals": "Ga at 1.90 Å (3 O), Zn at 2.17 Å (3 O)", "Bader_charge_e": 0.08}], "atoms_within_3.5_Å_of_the_moving_H_xyz": "H 0.00 0.00 0.00; O -0.75 -0.60 -0.99; Ga -0.36 1.65 0.88; Zn 1.48 -0.23 1.57; O -2.20 1.17 0.65; Ga 0.27 -0.44 -2.58; Ga -2.46 0.30 -0.93; Zn -0.55 -2.59 -0.97; O 0.85 1.33 -2.49; O 2.18 -1.95 0.83; O 1.24 -2.00 -2.19; O -0.35 3.23 -0.15; Zn 2.48 1.50 -1.50; O -0.62 -3.14 0.81; Zn -0.59 2.76 -1.99; O -0.49 2.23 2.59; O -2.09 1.41 -2.37; O 3.22 -0.29 -1.28", "imaginary_wavenumber_cm⁻¹": 1297}, "end": {"hydrogen_is": "a hydroxyl", "hydrogen": [{"nearest_O_Å": 0.977, "next_O_Å": 2.38, "between_those_O_Å": 2.75, "nearest_O's_metals": "Ga at 1.95 Å (4 O), Ga at 1.99 Å (4 O), Zn at 2.10 Å (4 O)", "Bader_charge_e": 0.58}]}, "end_over_the_start_eV": {"r²SCAN": 0.69, "HSE06": 0.66, "DD-PBE0": 0.73, "HISS": 0.91, "HSE06, relaxed": 0.66}, "barrier_eV": {"r²SCAN": 1.36, "HSE06": 1.44, "DD-PBE0": 1.55, "HISS": 1.79, "HSE06, relaxed": 1.44}, "barrier's_range_across_methods": {"eV": 0.43, "percent_of_their_mean": 29}, "zero-point_change_eV": -0.12, "rates": {"100 °C": {"prefactor_THz": 2100.0, "log10_of_the_rate_per_second": {"r²SCAN": -3.0, "HSE06": -4.1, "DD-PBE0": -5.6, "HISS": -8.9, "HSE06, relaxed": -4.1}, "range_in_decades": 5.8, "H's_rate_over_D's": 4.0}, "250 °C": {"prefactor_THz": 510.0, "log10_of_the_rate_per_second": {"r²SCAN": 1.6, "HSE06": 0.8, "DD-PBE0": -0.2, "HISS": -2.5, "HSE06, relaxed": 0.8}, "range_in_decades": 4.2, "H's_rate_over_D's": 2.2}, "400 °C": {"prefactor_THz": 310.0, "log10_of_the_rate_per_second": {"r²SCAN": 4.3, "HSE06": 3.7, "DD-PBE0": 2.9, "HISS": 1.1, "HSE06, relaxed": 3.7}, "range_in_decades": 3.2, "H's_rate_over_D's": 1.8}}}]}], "note_on_the_runs": "A run of rough relaxations has up to four, with the time of all and the steps of the longest.", "run_times": ["rough r²SCAN relaxations of a search, in our DFT code, 9 runs (156 atoms): 449 to 1,345 s each on 4 vCPUs (AMD EPYC, Intel Xeon).", "rough r²SCAN bands, with their saddles and descents, in our DFT code, 16 runs (156 atoms): 213 to 1,844 s each on 8 vCPUs (AMD EPYC, Intel Xeon).", "rough r²SCAN bands, with their saddles and descents, in our DFT code, 8 runs (156 atoms): 261 to 9,419 s each on 4 vCPUs (AMD EPYC, Intel Xeon).", "r²SCAN saddle search and single point, in our DFT code, 3 runs (156 atoms): 214 to 301 s each on 8 vCPUs (AMD EPYC, Intel Xeon).", "single points in HSE06, DD-PBE0, HISS, with the search for lower states, in our DFT code, 6 runs (156 atoms): 41 to 57 s each on one H100.", "HSE06 saddle search and single point, in our DFT code, 3 runs (156 atoms): 24 to 28 s each on one H100.", "r²SCAN relaxation and single point, in our DFT code, 3 runs (156 atoms): 169 to 187 s each on 8 vCPUs (AMD EPYC).", "HSE06 relaxation and single point, in our DFT code, 3 runs (156 atoms): 22 to 26 s each on one H100.", "the whole cell's rough r²SCAN force constants, by finite differences, in our DFT code, 4 runs (156 atoms): 148 to 169 s each on one H100."]}